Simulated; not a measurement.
{"formula": "Ti3V2Ga6", "space_group": "Pmmn", "property": "plasma frequency and Fermi velocity", "method": {"name": "r²SCAN", "program": "The DFT code and BoltzTraP2 26.3.1", "known_error": "In our tests on 28 metals, its plasma frequencies missed the measured ones by 13% in the median and were mostly too high, most of all in the magnets Fe and FeSn, at 1.7 and 2.6 times the measured."}, "notes": ["BoltzTraP2 interpolated the bands from 472 irreducible k-points. The sums over the Fermi surface are at 300 K, without spin–orbit coupling. The plasma frequency is Drude's, unscreened. All electrons are taken to have one mean free path λ, which isn't calculated. Correlations that make electrons heavier are left out.", "These are the figures of the magnetic order that is given, and can change much with that order."], "caution": "The crystal's structure or ground state is in some doubt; see the notes after the results.", "values": {"plasma_frequency_eV": 2.32, "rms_fermi_velocity_1e5_m_per_s": 2.25, "resistivity_times_mean_free_path_1e-16_ohm_m2": 22.5, "lowest_plasma_frequency_eV": 1.83, "highest_plasma_frequency_eV": 2.95, "resistivity_times_mean_free_path_along_best_axis_1e-16_ohm_m2": 14.3, "resistivity_times_mean_free_path_along_worst_axis_1e-16_ohm_m2": 32.4}, "structure": {"origin_choice": 2, "cell": {"a": 5.253, "b": 8.602, "c": 7.526}, "sites": [["Ti", "2a", 0.25, 0.25, 0.2084], ["Ti", "4e", 0.25, 0.5238, 0.653], ["V", "4c", 0, 0, 0], ["Ga", "2a", 0.25, 0.25, 0.8591], ["Ga", "2b", 0.25, 0.75, 0.9173], ["Ga", "4e", 0.25, 0.5503, 0.2863], ["Ga", "4f", 0.008, 0.25, 0.5245]], "relaxed_in": "r²SCAN", "starting_structure": "a guess, made by putting other elements into another crystal's structure, and relaxing or resizing it with learned potentials"}, "ground_state": {"method": "r²SCAN", "program": "dft", "energy_above_hull_meV_per_atom": 3, "magnetic_order": "antiferromagnetic"}, "notes_on_the_results": {"notes": ["The plasma frequency is 2.95 eV along a, 2.04 along b and 1.83 along c, with a root mean square of 2.32. On their own k-mesh, these sums have 0.63 states per eV and atom at the Fermi level.", "The resistivity times λ is 14.3 × 10⁻¹⁶ Ω m² along a, 31.0 along b and 32.4 along c, with a harmonic mean of 22.5.", "The remaining notes are on the crystal's structure and ground state.", "Only some starts reach its moments, and DFT often gives such a metal moments that the real one lacks, so this one's may not be real."]}, "run_times": {"this_property": ["r²SCAN single point with band energies, 5 runs (22 atoms, 280 k-points, spin-polarised): from 86 s (bands at 73 k-points) to 5.2 min (bands at 320 k-points) on 16 vCPUs, summing to 14 min.", "BoltzTraP2, band interpolation and Boltzmann transport, 3 runs (22 atoms, 20 bands): from 4 s (73 irreducible k-points) to 5 s (472 irreducible k-points) on 4 vCPUs (Intel Xeon), summing to 13 s.", "Together these used 3.8 vCPU-hours."]}}